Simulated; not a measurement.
{"material": "P4mm PbTiO₃(100) on P4/nmm ThOSe(001)", "family": "junctions of semiconductors and insulators", "design": {"substrate": "ThOSe", "film": "PbTiO3", "fit": 1}, "method": "One abrupt interface between two stoichiometric slabs in vacuum, at 0 K, with the film strained to the substrate. Indices are on the axes of each space group's standard setting. Each crystal was relaxed beforehand in r²SCAN+rVV10 in VASP. The learned potential PET-MAD ranked its faces and endings, and with D3 chose the arrangement, and but for magnetic metals and some other magnets set the film's thinning and inner displacements and each slab's far face, which DFT holds as they are. r²SCAN+rVV10 in our DFT code (PAW, 480 eV, dipole correction) relaxed up to 6 Å on each side of the interface, and the same atoms of each slab alone, for up to three pairs of endings. The values are those of the pair with the highest work of separation less the cost of its two cuts, which is the potential's less what the bare slabs gain in DFT. Band edges are those of the unstrained bulk crystals in HSE06, plus any spin–orbit shift from r²SCAN in VASP, lined up by the atoms' potentials in each slab's middle, and followed to the interface along any field there.", "check_against_measurements": {"summary": "The valence offsets were compared with published measurements on 103 pairs, whatever face was measured, and the conduction offsets on 40, many of them derived from measured gaps. They were 0.91 and 0.93 eV off (root mean square). Half of the valence offsets were within 0.38 eV, but 19 missed by over 1 eV, and the worst by 3.9 eV. Sorted afterwards, those with a face that is said to be made neutral by a partly filled plane, or with a warning of a field, did no better than predicting no change, and those with a gap of over 6 eV were about 1.2 eV off. The work and the dipole are unchecked. About a fifth of the library was added after this comparison: most of its magnets, ordered alloys and semimetals, every crystal of over 24 atoms, and those with Pr, Nd or a noble gas.", "properties": {"valence offset": {"bar": "missed, with a mean error in a change of 0.92 eV, against a bar of 0.35 and 1.76 for predicting no change", "least_change_taken_as_resolved": "0.95 eV"}, "conduction offset": {"bar": "missed, with a mean error in a change of 0.70 eV, against a bar of 0.35 and 1.42 for predicting no change", "least_change_taken_as_resolved": "0.95 eV"}}}, "warnings": ["Nothing tests how far the two crystals would react in time, or whether this interface could be grown. Other faces, endings or oxygen contents can give very different values."], "caution": "Some of these results are doubtful; see the notes after them.", "substrate": {"formula": "ThOSe", "space_group": "P4/nmm", "lattice_lengths_A": [4.03, 4.03, 7.042], "face": "(001)", "cells_in_the_ending": 1, "outer_planes_before_relaxing": "Se, Th at 1.2 Å, O₂ at 2.5 Å", "on_the_relaxed_bare_face": "each element's outermost atom lies at a depth of 0.0 Å for Se, 1.3 Å for Th and 2.6 Å for O", "hse06_gap_eV": 1.31, "r2scan_rvv10_gap_without_spin_orbit_coupling_eV": 1.17, "spin_orbit_coupling_included": true, "bare_ionisation_energy_eV": 6.3, "bare_electron_affinity_eV": 4.99}, "film": {"formula": "PbTiO3", "space_group": "P4mm", "lattice_lengths_A": [3.895, 3.895, 4.133], "face": "(100)", "cells_in_the_ending": 1, "outer_planes_before_relaxing": "TiO₂, PbO at 1.9 Å", "on_the_relaxed_bare_face": "each element's outermost atom lies at a depth of 0.0 Å for O, 0.1 Å for Ti and 1.8 Å for Pb", "note": "The lattice lengths are the unstrained crystal's, and the bare levels the strained film's.", "hse06_gap_eV": 2.86, "r2scan_rvv10_gap_without_spin_orbit_coupling_eV": 2.0, "spin_orbit_coupling_included": true, "bare_ionisation_energy_eV": 6.11, "bare_electron_affinity_eV": 3.25}, "fit": "1 cell of PbTiO₃(100) on 1 of ThOSe(001), with [001] along [100], in 16.2 Å² and 49 atoms; the film is strained by +3.5% and −2.5% in the plane and −0.4% along its normal", "values": {"valence_offset_eV": 0.88, "conduction_offset_eV": 2.43, "work_of_separation_J_per_m2": 0.67, "shortest_distance_across_A": 2.8, "interface_dipole_eV": 0.69, "alignment": "staggered (type II), with the lower conduction edge in ThOSe and the higher valence edge in PbTiO₃"}, "standard_errors": {"valence_offset_eV": 0.2, "conduction_offset_eV": 0.2, "interface_dipole_eV": 0.2}, "definitions": {"valence_offset_eV": "The film's valence edge less the substrate's.", "conduction_offset_eV": "The film's conduction edge less the substrate's.", "work_of_separation_J_per_m2": "The energy to part the interface into two relaxed slabs, with the film still strained.", "shortest_distance_across_A": "The shortest distance between an atom of the substrate and one of the film.", "interface_dipole_eV": "How far joining raises the film's levels against the substrate's, from where a common vacuum level puts them.", "standard_errors": "Rough allowances for tied endings, a field in a slab, charge in r²SCAN's bands or a semimetal's gap on the k-mesh. They aren't statistical, and leave out the method's own error."}, "search": ["the learned potential PET-MAD, with D3's dispersion, relaxed 32 placings of 2 pairs of endings, and has a work of separation of 0.88 J/m² for this one", "ThOSe ends, before relaxing and in one cell of its face, in Se, Th at 1.2 Å, O₂ at 2.5 Å", "PbTiO₃ ends, before relaxing and in one cell of its face, in TiO₂, PbO at 1.9 Å"], "other_endings": ["in the same DFT with PbTiO₃ ending in PbO, TiO₂ at 1.9 Å, which ranks 0.35 J/m² behind: valence offset +0.97 eV, conduction offset +2.51 eV, dipole −0.04 eV and work of separation 0.32 J/m², with a bare ionisation energy of 5.29 eV for PbTiO₃ and O–Se nearest across (its joined cell's furthest atom, of Pb, moved 0.21 Å; less sure, for charge in r²SCAN's own bands and a slab that may have changed form)"], "bonding": "shortest distance across 2.80 Å (Ti–Se, the film's atom first); contacts within 1.17 times their covalent radii and 0.7 Å of both atoms' shortest: Ti–Se 6.2 per nm² at 2.80 Å", "structure": {"cell_A": [[4.03, 0.0, 0.0], [0.0, 4.03, 0.0], [0.0, 0.0, 60.48]], "symbols": "Se Th O O Th Se Se Th O O Th Se Se Th O O Th Se Se Th O O Th Se Pb O Ti O O Pb O Ti O O Pb O Ti O O Pb O Ti O O Pb O Ti O O", "substrate_atoms": 24, "positions_from_the_learned_potential_A": [[2.01, 0.0, 7.15], [4.03, 2.01, 8.44], [0.0, 4.03, 9.73], [2.02, 2.02, 9.73], [2.02, 0.0, 11.05], [0.0, 2.02, 12.26], [2.02, 0.0, 14.2], [0.0, 2.02, 15.43], [0.0, 0.0, 16.75], [2.02, 2.02, 16.75], [2.02, 0.0, 18.08], [0.0, 2.02, 19.3], [2.02, 0.0, 21.25], [0.0, 2.02, 22.47], [0.0, 0.0, 23.8], [2.02, 2.02, 23.8], [2.02, 0.0, 25.12], [0.0, 2.02, 26.35], [2.02, 0.0, 28.29], [4.03, 2.01, 29.48], [0.0, 0.0, 30.82], [2.01, 2.01, 30.82], [2.02, 4.03, 32.11], [0.0, 2.01, 33.34], [1.55, 0.43, 53.27], [4.0, 2.02, 53.33], [3.78, 2.24, 51.49], [1.94, 2.0, 51.47], [4.02, 0.05, 51.47], [1.65, 0.34, 49.46], [4.01, 2.02, 49.49], [3.77, 2.25, 47.57], [1.95, 2.02, 47.58], [3.98, 0.04, 47.58], [1.64, 0.31, 45.63], [4.01, 2.04, 45.63], [3.77, 2.25, 43.69], [1.95, 2.02, 43.7], [3.98, 0.04, 43.7], [1.64, 0.31, 41.75], [4.01, 2.04, 41.75], [3.76, 2.26, 39.83], [1.95, 2.06, 39.84], [3.96, 0.05, 39.85], [1.69, 0.3, 37.74], [3.98, 2.05, 37.9], [3.75, 2.28, 36.05], [1.94, 2.1, 35.98], [3.93, 0.05, 35.98]], "relaxed_positions_A": [[2.01, 0.0, 7.15], [4.03, 2.01, 8.44], [0.0, 4.03, 9.73], [2.02, 2.02, 9.73], [2.02, 0.0, 11.05], [0.0, 2.02, 12.26], [2.02, 0.0, 14.2], [0.0, 2.02, 15.43], [0.0, 0.0, 16.75], [2.02, 2.02, 16.75], [2.02, 0.0, 18.08], [0.0, 2.02, 19.3], [2.02, 0.0, 21.25], [0.0, 2.02, 22.47], [0.0, 0.0, 23.8], [2.02, 2.02, 23.8], [2.02, 0.0, 25.12], [0.0, 2.02, 26.35], [2.02, 0.0, 28.29], [4.03, 2.02, 29.51], [-0.0, 0.0, 30.82], [2.01, 2.02, 30.82], [2.02, 4.03, 32.15], [-0.0, 2.01, 33.37], [1.55, 0.44, 53.34], [4.0, 2.03, 53.4], [3.78, 2.25, 51.57], [1.94, 2.01, 51.54], [4.02, 0.06, 51.54], [1.65, 0.35, 49.54], [4.01, 2.03, 49.57], [3.77, 2.26, 47.65], [1.95, 2.03, 47.65], [3.98, 0.05, 47.65], [1.64, 0.32, 45.71], [4.01, 2.04, 45.71], [3.77, 2.26, 43.77], [1.95, 2.03, 43.77], [3.98, 0.05, 43.77], [1.64, 0.32, 41.83], [4.01, 2.04, 41.83], [3.76, 2.27, 39.92], [1.95, 2.07, 39.9], [3.96, 0.06, 39.9], [1.7, 0.29, 37.84], [3.99, 2.05, 37.96], [3.77, 2.27, 36.14], [1.96, 2.09, 36.03], [3.95, 0.04, 36.03]], "largest_force_eV_per_A": 0.013}, "notes_on_the_results": {"warnings": ["In r²SCAN's narrower gaps the two crystals' bands overlap, so charge that passes between them may make the offsets too small.", "In the joined cell, through much of the slab of PbTiO₃, some distances between neighbours have changed by about 0.3 Å beyond any strain, so it may no longer have the structure that is named."]}, "run_times": ["structure search with the learned potential PET-MAD and D3 (49 atoms): 120 s on 16 vCPUs (AMD EPYC).", "r²SCAN+rVV10 potentials and edges of a bulk crystal in our DFT code, 2 runs (5 to 6 atoms): 4 to 6 s each on 16 vCPUs (AMD EPYC).", "HSE06 band edges of a bulk crystal in our DFT code, 2 runs (5 to 6 atoms): 9 to 10 s each on 16 vCPUs (AMD EPYC).", "r²SCAN+rVV10 relaxation of a slab in our DFT code, 5 runs (24 to 49 atoms): 18 to 307 s each on 16 vCPUs (AMD EPYC, Intel Xeon).", "r²SCAN+rVV10 single point of a slab in our DFT code, 5 runs (24 to 49 atoms): 18 to 109 s each on 16 vCPUs (AMD EPYC)."]}